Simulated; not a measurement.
{"series": "Adsorption of GaMe3 on hydroxylated (0001) faces of semiconductors", "what_changes": "the compound", "about": "These values are gathered from the members' own records, and the series may have further members that aren't given here. A pair of members is compared in the methods that have both. The methods disagree on it if two put it in opposite orders, each by more than any stated margin, and it's otherwise too close to tell if one is within that margin. Signs are counted likewise. A percentage is null where the mean size is within the margin. Agreement between methods doesn't show that they're right.", "quantities": [{"quantity": "adsorption energy, in eV", "methods_and_checks": ["Plane-wave PAW DFT, with one adsorbate in a periodic slab's cell. A learned potential proposed the poses, r²SCAN+rVV10 relaxed the best, and the other functionals took its lowest structure, which they relaxed again on metals and left as it was elsewhere, so another form may be lower in them. Each value is for the lowest structure found in which the adsorbate stays whole, counted from the clean slab and the free adsorbate, and is negative for binding. A member that reacted in every start, or in effect in its lowest structure, is missing. Reactions weren't searched for and no barrier was calculated, so a member with no remark on a lower product may be only metastable too. Members can also differ in their cell, as each one's coverage shows, and unlike surfaces in their slab's thickness and in how fully they're ended."], "members": [{"member": "4H-SiC(0001), with one OH on each top Si atom", "note": "1.0 per nm²; no bond to the surface; its class is unchecked against measurements", "r²SCAN+rVV10": -0.58, "rev-vdW-DF2": -0.45, "RPBE-D3": -0.47, "HSE06-D3": -0.59, "ωB97M-V": -0.61}, {"member": "AlN(0001), with OH on three in four of the top Al atoms and H₂O on the rest", "note": "1.0 per nm²; Ga bonded to the surface's O at 2.16 Å, with 1 O–H bond of the slab opened; counted from a metastable form of the clean slab; its class is unchecked against measurements", "r²SCAN+rVV10": -0.88, "rev-vdW-DF2": -0.66, "RPBE-D3": -0.56, "HSE06-D3": -0.88, "ωB97M-V": -0.83}, {"member": "GaN(0001), with OH on three in four of the top Ga atoms and H₂O on the rest", "note": "1.0 per nm²; Ga bonded to the surface's O at 2.18 Å, with 1 O–H bond of the slab opened; counted from a metastable form of the clean slab; its class is unchecked against measurements", "r²SCAN+rVV10": -0.87, "rev-vdW-DF2": -0.66, "RPBE-D3": -0.62, "HSE06-D3": -0.87, "ωB97M-V": -0.83}, {"member": "hydroxylated wurtzite ZnO(0001), with 5.6 bridging OH per nm²", "note": "0.9 per nm²; Ga bonded to the surface's O at 1.95 Å, with 5 Zn–O bonds of the slab opened; the search also met a lower product of a reaction, at -2.20 eV in r²SCAN+rVV10; its class is unchecked against measurements", "r²SCAN+rVV10": -1.72, "rev-vdW-DF2": -1.3, "RPBE-D3": -1.56, "HSE06-D3": -1.79, "ωB97M-V": -1.64}], "agreement": {"margin": 0.05, "all methods": {"on_each_member's_sign": {"agree": 4, "disagree": 0}, "on_each_pair's_order": {"agree": 5, "disagree": 0, "too_close_to_tell": 1}}, "rev-vdW-DF2 against r²SCAN+rVV10": {"on_each_member's_sign": {"agree": 4, "disagree": 0}, "on_each_pair's_order": {"agree": 5, "disagree": 0, "too_close_to_tell": 1}, "mean_difference": 0.245, "mean_absolute_difference_as_percent_of_the_mean_size": 24.2, "mean_absolute_difference_in_changes_between_members_as_percent_of_their_mean_size": 25.7}, "RPBE-D3 against r²SCAN+rVV10": {"on_each_member's_sign": {"agree": 4, "disagree": 0}, "on_each_pair's_order": {"agree": 5, "disagree": 0, "too_close_to_tell": 1}, "mean_difference": 0.21, "mean_absolute_difference_as_percent_of_the_mean_size": 20.7, "mean_absolute_difference_in_changes_between_members_as_percent_of_their_mean_size": 21.0}, "HSE06-D3 against r²SCAN+rVV10": {"on_each_member's_sign": {"agree": 4, "disagree": 0}, "on_each_pair's_order": {"agree": 5, "disagree": 0, "too_close_to_tell": 1}, "mean_difference": -0.02, "mean_absolute_difference_as_percent_of_the_mean_size": 2.0, "mean_absolute_difference_in_changes_between_members_as_percent_of_their_mean_size": 6.4}, "ωB97M-V against r²SCAN+rVV10": {"on_each_member's_sign": {"agree": 4, "disagree": 0}, "on_each_pair's_order": {"agree": 5, "disagree": 0, "too_close_to_tell": 1}, "mean_difference": 0.035, "mean_absolute_difference_as_percent_of_the_mean_size": 4.9, "mean_absolute_difference_in_changes_between_members_as_percent_of_their_mean_size": 9.9}}}]}